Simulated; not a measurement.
{"formula": "V5MoSb2", "space_group": "P-4m2", "property": "orbital make-up of the electronic states", "method": {"name": "r²SCAN, with Löwdin's projections of the states", "program": "our DFT code", "known_error": "In our tests on 61 crystals, our DFT code and VASP agreed within 0.05 eV on a centre and 1 point on a share nine times in ten, but another choice of orbitals often changes a share by 10 to 60% of itself, and typically moves a centre by 0.1 eV, or by 0.3 for an early metal's d and 0.7 for a metal's p."}, "notes": ["Our DFT code projects the states on free atoms' orbitals, made orthogonal by Löwdin's method, and our own script averages over energy, so counts and shares are approximate.", "A shell's centre is the mean energy of the middle 80% of its filled states, over all its element's atoms, and its marks are the means around their 10% and 90% points. Its count includes its share of the bonds, so a formally empty shell has one too.", "Energies are from the Fermi level, and states are counted down to −17 eV. A shell may have gaps between its marks, so its centre is a mean and needn't be a level. Weight in a distant band can pull a mark far out, and the centre too.", "Densities of states are of both spins, and are converged to about 5%, except beside narrow peaks and in dips. Those at the Fermi level are averaged over about 0.1 eV, so beside a steep edge they take in its tail.", "The rest of the states lies in shells that aren't named, such as most elements' outer s, or in no orbital, as between the atoms. Most metals' empty p shells aren't projected on, so their neighbours' counts and shares take in part of that weight.", "These states are calculated without spin–orbit coupling, which would split Sb 5p."], "values": {"filled_shells": {"V 3d": {"electrons_per_atom": 4.1, "centre_eV": -1.74, "lower_mark_eV": -4.3, "upper_mark_eV": -0.5}, "Mo 4d": {"electrons_per_atom": 5.6, "centre_eV": -2.58, "lower_mark_eV": -5.3, "upper_mark_eV": -0.9}, "Sb 5s": {"electrons_per_atom": 1.4, "centre_eV": -11.16, "lower_mark_eV": -11.8, "upper_mark_eV": -8.8}, "Sb 5p": {"electrons_per_atom": 3.6, "centre_eV": -4.75, "lower_mark_eV": -6.3, "upper_mark_eV": -2.5}}, "states_at_the_fermi_level_per_eV_per_atom": 0.49, "mean_states_per_eV_per_atom_in_ranges_from_the_fermi_level": {"−1.5 to 0 eV": 1.02, "−0.3 to 0 eV": 0.37, "0 to 0.3 eV": 0.61, "0 to 1.5 eV": 0.92}, "shares_at_the_fermi_level_percent": {"V 3d": 85, "Mo 4d": 9, "Sb 5p": 2, "the rest": 4}, "states_at_the_fermi_level_per_eV_per_atom_of_its_element": {"V 3d": 0.66, "Mo 4d": 0.34, "Sb 5s": 0.005, "Sb 5p": 0.038}}, "structure": {"cell": {"a": 4.923, "c": 4.959}, "sites": [["V", "1a", 0, 0, 0], ["V", "4k", 0.2488, 0.5, 0.2561], ["Mo", "1d", 0, 0, 0.5], ["Sb", "2g", 0, 0.5, 0.7615]], "relaxed_in": "r²SCAN", "starting_structure": "a guess, made by putting other elements into another crystal's structure, and relaxing or resizing it with learned potentials"}, "ground_state": {"method": "r²SCAN", "program": "our DFT code", "energy_above_hull_meV_per_atom": 1, "magnetic_order": "none"}, "notes_on_the_results": {"notes": ["Within 1.5 eV of the Fermi level the density of states, per eV and atom and averaged over about 0.1 eV, is highest (1.72) at the upper end of that range. Within 1.5 eV of the Fermi level it is lowest (0.32) at −0.25 eV."]}, "run_times": {"this_property": ["Our DFT code, r²SCAN single point with density of states (8 atoms, 7×7×7 k-mesh, 2,548-point k-mesh for the density of states): 23 s on 16 vCPUs (AMD EPYC)."]}}